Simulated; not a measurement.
{"formula": "Ba2RhOF6", "space_group": "Cc", "property": "orbital make-up of the electronic states", "method": {"name": "r²SCAN, with Löwdin's projections of the states", "program": "our DFT code", "known_error": "In our tests on 61 crystals, our DFT code and VASP agreed within 0.05 eV on a centre and 1 point on a share nine times in ten, but another choice of orbitals often changes a share by 10 to 60% of itself, and typically moves a centre by 0.1 eV, or by 0.3 for an early metal's d and 0.7 for a metal's p."}, "notes": ["Our DFT code projects the states on free atoms' orbitals, made orthogonal by Löwdin's method, and our own script averages over energy, so counts and shares are approximate.", "A shell's centre is the mean energy of the middle 80% of its filled states, over all its element's atoms, and its marks are the means around their 10% and 90% points. Its count includes its share of the bonds, so a formally empty shell has one too.", "What a shell has below the lowest energy that is counted, as in the 2s bands of N, O and F, is left out, so its count can be short.", "Energies are from the valence-band top, and states are counted down to −12 eV, or −17 for Ba 5p. A shell may have gaps between its marks, so its centre is a mean and needn't be a level. Weight in a distant band can pull a mark far out, and the centre too.", "The shares of the highest filled and the lowest empty state are means over any states that are degenerate with them. Those within 0.3 eV can differ, since a flatter band nearby can outweigh that state.", "The rest of the states lies in shells that aren't named, such as most elements' outer s, or in no orbital, as between the atoms. Most metals' empty p shells aren't projected on, so their neighbours' counts and shares take in part of that weight.", "The empty d shell of Ba is projected on for the shares, and not for the counts.", "The d shell of Ba is wide enough to take in part of the neighbours' states, so its weight in the filled states can be too high.", "These states are calculated without spin–orbit coupling, which would split Ba 5p.", "The remaining notes are on the crystal's structure and ground state.", "r²SCAN can choose the wrong magnetic order, or give one to a crystal that really has none."], "caution": "The crystal's structure or ground state is in some doubt; see the notes after the results.", "values": {"filled_shells": {"Ba 5p": {"electrons_per_atom": 5.9, "centre_eV": -10.5, "lower_mark_eV": -10.7, "upper_mark_eV": -9.2}, "Rh 4d": {"electrons_per_atom": 6.8, "centre_eV": -3.2, "lower_mark_eV": -6.4, "upper_mark_eV": -0.4}, "O 2p": {"electrons_per_atom": 4.8, "centre_eV": -3.58, "lower_mark_eV": -6.5, "upper_mark_eV": -0.8}, "F 2p": {"electrons_per_atom": 5.7, "centre_eV": -3.58, "lower_mark_eV": -5.7, "upper_mark_eV": -2.1}}, "shares_within_0.3_eV_of_the_valence_band_top_percent": {"Rh 4d": 56, "O 2p": 33, "F 2p": 8, "Ba 5d": 1, "the rest": 3}, "shares_within_0.3_eV_of_the_conduction_band_bottom_percent": {"Rh 4d": 48, "O 2p": 44, "F 2p": 4, "Ba 5d": 1, "the rest": 2}, "shares_of_the_highest_filled_state_percent": {"Rh 4d": 52, "O 2p": 38, "F 2p": 7, "Ba 5d": 1, "the rest": 2}, "shares_of_the_lowest_empty_state_percent": {"Rh 4d": 48, "O 2p": 44, "F 2p": 5, "Ba 5d": 1, "the rest": 2}}, "structure": {"cell": {"a": 11.445, "b": 9.377, "c": 7.035, "beta": 125.48}, "sites": [["Ba", "4a", 0, 0.1208, 0], ["Ba", "4a", 0.2022, 0.3291, 0.6559], ["Rh", "4a", 0.3762, 0.003, 0.5402], ["O", "4a", 0.368, 0.0738, 0.783], ["F", "4a", 0.0026, 0.1479, 0.3754], ["F", "4a", 0.0635, 0.4082, 0.1753], ["F", "4a", 0.1863, 0.089, 0.8893], ["F", "4a", 0.2796, 0.185, 0.3779], ["F", "4a", 0.318, 0.4619, 0.0504], ["F", "4a", 0.4762, 0.1721, 0.2089]], "relaxed_in": "r²SCAN", "starting_structure": "a guess, made by putting other elements into another crystal's structure, and relaxing or resizing it with learned potentials"}, "ground_state": {"method": "r²SCAN", "program": "our DFT code", "energy_above_hull_meV_per_atom": 3, "magnetic_order": "antiferromagnetic"}, "notes_on_the_results": {"notes": ["The highest energy at which Ba 5p holds most of the states is −10.19 eV, and the next band begins 2.70 eV above that.", "The remaining notes are on the crystal's structure and ground state.", "In r²SCAN, a gap as narrow as this crystal's is often half the real one, or less."]}, "run_times": {"this_property": ["Our DFT code, r²SCAN single point with density of states, 2 runs (20 atoms, 5×5×5 k-mesh, 810-point k-mesh for the density of states, spin-polarised): 6.4 to 6.7 min each on 16 vCPUs (AMD EPYC).", "Of these, the runs added for the analysis of the shells (methods run: r²SCAN) used 1.8 vCPU-hours.", "Of these, the runs added for the analysis of the band edges (methods run: r²SCAN) used 1.7 vCPU-hours.", "A calculation may also rest on runs that weren't added for it."]}}